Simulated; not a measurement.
{"property": "how strain changes a point defect's energies", "host": "α-Al2O3", "formula": "Al2O3", "defect": "Ge on a site of Al paired with Hf on a site of Al", "symbol": "Ge_Al–Hf_Al", "method": "Plane-wave PAW DFT, in a supercell of 190 sites with one k-point away from Γ, Gaussian smearing of 0.01 eV and no symmetry, at 0 K and without vibrations, dispersion or spin–orbit coupling. Each charge starts from its own lowest site, structure and spin, which a search of many sites, rebonded shapes and random moves had found in r²SCAN and HSE06, without strain and with an older build. HSE06 relaxed the atoms to 0.005 eV/Å without strain, and to 0.01 at each strain of the series. DD-r²SCAN and r²SCAN each moved the atoms again, without strain. Each method has its own lattice and elastic constants, and its cutoff's middle is 510 eV in HSE06, 570 eV in DD-r²SCAN and 570 eV in r²SCAN. DD-r²SCAN is a dielectric-dependent global hybrid on r²SCAN, whose 32.2% of exact exchange is the inverse of r²SCAN's optical permittivity. G₀W₀ gives only the slope of the host's gap, on r²SCAN's orbitals and lattice and among 4×4×4 k-points. Each relaxed cell was searched for lower electronic states, with an open shell's net spin held. A strained one starts from the unstrained structure and magnetic order, so another form may come lower under strain. Dipoles come from the stress less the perfect supercell's, averaged over the defect's own symmetry. Charged formation energies have Kumagai and Oba's correction, with r²SCAN's static permittivity and its slope in the strain. Their dipoles take the band edge's own slope, in place of the program's estimated offset.", "known_error": "Against measurements, and as a share of their mean size, HSE06 missed the volumes of 12 dopants in Si, Ge, GaAs and diamond by 20% on average, the pressure shifts of 16 levels in Si, Ge, GaAs and InP by 19%, and the traceless dipoles of 6 defects in Si and diamond by 26%, with every clear sign right. Most of those levels' shifts are largely the band's own. No other host was checked, and so no oxide or nitride.", "definitions": "Strain and stress are positive in tension. The conventional cell's a lies along x and its b in the plane of x and y, and tensors are listed as xx, yy, zz, yz, xz and xy. The elastic dipole is minus the formation energy's slope in the strain, with the atoms' chemical potentials fixed. The relaxation volume is that energy's slope in the pressure, where 1 Å³ is 6.24 meV/GPa. It's the crystal's change of volume at a fixed number of sites. An atom's listed neighbours are only its nearest, and may leave out bonds that are over about a tenth longer. A charged defect's values depend on where its electrons go, and have the Fermi level tied to the valence band's top unless they name the conduction band. Where a strain splits either edge, dipoles and slopes take its mean, while the series takes the highest valence state and the lowest conduction one. Under biaxial strain the crystal is a film on the named plane with a free face, and under uniaxial stress a bar along the named direction with free sides, both by linear elasticity. The values hold only for the printed form and its copies under the host's symmetry. Any form on an unlike site or along an unlike bond wasn't strained, though it can lie close in energy and have slopes of the other sign.", "notes": ["By the search it can also take the charge -4 and +2, at which it wasn't strained.", "All the methods share a supercell and k-point that needn't have the host's symmetry. Where an unpaired electron has nearly equal orbitals to choose from, that can pick one or turn the dipole."], "host_crystal": {"space_group": "R-3c", "a_b_c_Å": {"HSE06": [4.753, 4.753, 12.98], "DD-r²SCAN": [4.719, 4.719, 12.89], "r²SCAN": [4.759, 4.759, 12.996]}, "volume_per_atom_Å3": {"HSE06": 8.46, "DD-r²SCAN": 8.29, "r²SCAN": 8.5}, "bulk_modulus_GPa": {"HSE06": 258, "DD-r²SCAN": 277, "r²SCAN": 255}, "elastic_constants_in_HSE06_GPa": {"C11": 500, "C12": 166, "C13": 121, "C14": 21, "C24": -21, "C33": 503, "C44": 150, "C56": 21, "C66": 167}, "band_gap_eV": {"HSE06": 8.17, "DD-r²SCAN": 10.51, "r²SCAN": 7.15}, "gap_under_pressure_meV_per_GPa": {"HSE06": 51.3, "DD-r²SCAN": 50.2, "r²SCAN": 49.6, "G₀W₀": 56.8}, "dipole_to_add_per_unit_charge_for_the_conduction_band_in_HSE06_eV": [17.6, 17.6, 5.3, 0.0, 0.0, 0.0]}, "states": [{"charge": 0, "net_spin_μB": 0, "structure_in_HSE06": {"point_group_within_0.1_Å": "3", "in_words": "One Hf has 6 O at 2.03 to 2.12 Å, 1 Ge at 2.56 Å and 3 Al at 2.89 Å, and lies 0.32 Å from a site of Al, which in the perfect crystal has 6 neighbours at a mean 1.91 Å. One Ge has 3 O at 1.86 Å and 1 Hf at 2.56 Å, and lies 0.24 Å from a site of Al, which in the perfect crystal has 6 neighbours at a mean 1.91 Å. The host's other largest moves are O by 0.42 Å, O by 0.42 Å and O by 0.42 Å.", "nearest_atoms_Å": ["Hf 0.00 0.00 -1.28", "Ge 0.00 0.00 1.28", "O -0.76 1.55 1.97", "O -0.96 -1.43 1.97", "O 1.72 -0.12 1.97", "O 0.95 -1.58 -0.42", "O -1.84 -0.04 -0.42", "O 0.89 1.61 -0.42", "O 1.75 0.14 -2.47", "O -0.76 -1.59 -2.47", "O -1.00 1.45 -2.47", "Al -2.51 1.44 -1.17", "Al 0.01 -2.89 -1.17", "Al 2.50 1.46 -1.17"]}, "Bader_charges_and_volumes_in_HSE06": "Hf +2.61 e and 9.4 Å³; Ge +1.49 e and 9.9 Å³; the perfect host's Al +2.59 e and 3.1 Å³; the perfect host's O -1.72 e and 12.0 Å³", "elastic_dipole_eV": {"HSE06": [34.2, 34.2, 27.5, 0.0, 0.0, 0.0], "DD-r²SCAN": [36.1, 36.1, 28.8, 0.0, 0.0, 0.0], "r²SCAN": [33.9, 33.9, 27.0, 0.0, 0.0, 0.0]}, "relaxation_volume_Å3": {"HSE06": 19.8, "DD-r²SCAN": 19.4, "r²SCAN": 19.7}, "slopes_of_the_formation_energy": {"meV_per_%_of_biaxial_strain": {"(0 0 1)": {"HSE06": -551, "DD-r²SCAN": -583, "r²SCAN": -549}}, "meV_per_%_of_strain_under_uniaxial_stress": {"[1 0 0]": {"HSE06": -193, "DD-r²SCAN": -206, "r²SCAN": -194}}}}, {"charge": -1, "net_spin_μB": 1, "structure_in_HSE06": {"point_group_within_0.04_Å": "3", "in_words": "One Hf has 3 O at 2.00 Å, 3 O at 2.17 Å, 1 Ge at 2.69 Å and 3 Al at 2.88 Å, and lies 0.44 Å from a site of Al, which in the perfect crystal has 6 neighbours at a mean 1.91 Å. One Ge has 3 O at 2.00 Å and 1 Hf at 2.69 Å, and lies 0.49 Å from a site of Al, which in the perfect crystal has 6 neighbours at a mean 1.91 Å. The host's other largest moves are O by 0.40 Å, O by 0.40 Å, O by 0.40 Å and O by 0.32 Å. The largest moments, in μB, are 0.40 on Ge and 0.15 on Hf.", "nearest_atoms_Å": ["Ge 0.00 0.00 -1.35", "Hf 0.00 0.00 1.35", "O -1.84 0.03 0.56", "O -0.87 -1.76 -1.72", "O -1.09 1.64 -1.72", "O 0.94 1.58 0.56", "O 0.90 -1.61 0.56", "O 1.96 0.13 -1.72", "O -1.00 -1.44 2.63", "O 1.74 -0.14 2.63", "O -0.75 1.58 2.63", "Al -2.50 -1.43 1.34", "Al 0.01 2.88 1.34", "Al 2.49 -1.45 1.34"]}, "Bader_charges_and_volumes_in_HSE06": "Hf +2.56 e and 9.6 Å³; Ge +0.93 e and 12.8 Å³", "elastic_dipole_eV": {"HSE06": [48.0, 48.0, 19.0, 0.0, 0.0, 0.0], "DD-r²SCAN": [50.5, 50.5, 20.0, 0.0, 0.0, 0.0], "r²SCAN": [47.5, 47.5, 18.4, 0.0, 0.0, 0.0]}, "relaxation_volume_Å3": {"HSE06": 23.4, "DD-r²SCAN": 23.0, "r²SCAN": 23.3}, "relaxation_volume_with_the_Fermi_level_at_the_conduction_band_Å3": {"HSE06": 15.2, "DD-r²SCAN": 14.9, "r²SCAN": 15.4}, "slopes_of_the_formation_energy": {"meV_per_%_of_biaxial_strain": {"(0 0 1)": {"HSE06": -869, "DD-r²SCAN": -913, "r²SCAN": -862}}, "meV_per_%_of_strain_under_uniaxial_stress": {"[1 0 0]": {"HSE06": -305, "DD-r²SCAN": -322, "r²SCAN": -304}}}}, {"charge": -2, "net_spin_μB": 0, "structure_in_HSE06": {"point_group_within_0.1_Å": "3", "in_words": "One Hf has 3 O at 1.98 Å, 3 O at 2.21 Å and 1 Ge at 2.73 Å, and lies 0.53 Å from a site of Al, which in the perfect crystal has 6 neighbours at a mean 1.91 Å. One Ge has 3 O at 2.03 Å, 1 Al at 2.46 Å and 1 Hf at 2.73 Å, and lies 0.62 Å from a site of Al, which in the perfect crystal has 6 neighbours at a mean 1.91 Å. The host's other largest moves are Al by 0.77 Å, O by 0.42 Å, O by 0.42 Å and O by 0.42 Å.", "nearest_atoms_Å": ["Hf 0.00 0.00 -1.37", "Ge 0.00 0.00 1.37", "O 0.95 -1.60 -0.69", "O -1.86 -0.02 -0.69", "O 0.91 1.62 -0.69", "O -0.90 1.81 1.58", "O -1.12 -1.68 1.58", "O 2.02 -0.13 1.58", "O 1.74 0.15 -2.73", "O -0.74 -1.58 -2.73", "O -1.00 1.43 -2.73", "Al 0.00 0.00 3.82"]}, "Bader_charges_and_volumes_in_HSE06": "Hf +2.55 e and 9.7 Å³; Ge +0.25 e and 14.3 Å³", "elastic_dipole_eV": {"HSE06": [61.6, 61.6, 17.8, 0.0, 0.0, 0.0], "DD-r²SCAN": [65.0, 65.0, 17.9, 0.0, 0.0, 0.0], "r²SCAN": [61.1, 61.1, 16.7, 0.0, 0.0, 0.0]}, "relaxation_volume_Å3": {"HSE06": 28.6, "DD-r²SCAN": 28.0, "r²SCAN": 28.4}, "relaxation_volume_with_the_Fermi_level_at_the_conduction_band_Å3": {"HSE06": 12.2, "DD-r²SCAN": 11.9, "r²SCAN": 12.5}, "slopes_of_the_formation_energy": {"meV_per_%_of_biaxial_strain": {"(0 0 1)": {"HSE06": -1147, "DD-r²SCAN": -1214, "r²SCAN": -1144}}, "meV_per_%_of_strain_under_uniaxial_stress": {"[1 0 0]": {"HSE06": -402, "DD-r²SCAN": -428, "r²SCAN": -403}}}}], "levels": [{"transition": "(0/-1)", "above_the_valence_band_eV": {"HSE06": 6.79, "DD-r²SCAN": 8.06, "r²SCAN": 5.92}, "growth_of_its_distance_from_the_valence_band_meV_per_GPa": {"HSE06": 23, "DD-r²SCAN": 22, "r²SCAN": 22}, "growth_of_its_distance_from_the_conduction_band_meV_per_GPa": {"HSE06": 29, "DD-r²SCAN": 28, "r²SCAN": 27}}, {"transition": "(-1/-2)", "above_the_valence_band_eV": {"HSE06": 6.87, "DD-r²SCAN": 8.2, "r²SCAN": 6.14}, "growth_of_its_distance_from_the_valence_band_meV_per_GPa": {"HSE06": 32, "DD-r²SCAN": 31, "r²SCAN": 32}, "growth_of_its_distance_from_the_conduction_band_meV_per_GPa": {"HSE06": 19, "DD-r²SCAN": 19, "r²SCAN": 18}}], "agreement_of_the_methods": "Each of the defect's volumes and slopes has 3 methods. Of the 15 that aren't close to zero, they agree on every sign, and their range is a median 5% of the largest size. They agree on the order of the charges' volumes.", "series_in_HSE06": {"hydrostatic_pressure": {"volume_change_%": [-1.5, 0.0, 1.5], "pressure_GPa": [3.99, 0.0, -3.74], "band_gap_eV": [8.369, 8.17, 7.973], "charge_0": {"change_in_formation_energy_meV": [484, 0, -471], "mean_distance_from_Hf_to_its_6_nearest_O_Å": [2.069, 2.077, 2.085], "mean_distance_from_Ge_to_its_3_nearest_O_Å": [1.851, 1.86, 1.868]}, "charge_-1": {"change_in_formation_energy_meV": [572, 0, -558], "mean_distance_from_Hf_to_its_6_nearest_O_Å": [2.076, 2.085, 2.093], "mean_distance_from_Ge_to_its_3_nearest_O_Å": [1.989, 2.001, 2.014]}, "charge_-2": {"change_in_formation_energy_meV": [701, 0, -692], "mean_distance_from_Hf_to_its_6_nearest_O_Å": [2.089, 2.096, 2.103], "mean_distance_from_Ge_to_its_3_nearest_O_Å": [2.02, 2.032, 2.045]}, "(0/-1)_above_the_valence_band_eV": [6.882, 6.794, 6.707], "(-1/-2)_above_the_valence_band_eV": [7.002, 6.873, 6.738]}, "biaxial_strain_on_(0 0 1)": {"strain_%": [-2.0, -1.0, 0.0, 1.0, 2.0], "stress_GPa": [-13.01, -6.29, 0.0, 5.88, 11.37], "volume_change_per_unit_strain": 1.52, "band_gap_eV": [8.594, 8.408, 8.17, 7.843, 7.519], "rise_of_the_valence_top_beyond_its_mean_slope_meV": [222, 88, 0, -2, -6], "charge_0": {"change_in_formation_energy_meV": [1128, 558, 0, -544, -1076], "mean_distance_from_Hf_to_its_6_nearest_O_Å": [2.057, 2.067, 2.077, 2.087, 2.097], "mean_distance_from_Ge_to_its_3_nearest_O_Å": [1.836, 1.848, 1.86, 1.872, 1.885]}, "charge_-1": {"change_in_formation_energy_meV": [1551, 790, 0, -859, -1696], "mean_distance_from_Hf_to_its_6_nearest_O_Å": [2.066, 2.075, 2.085, 2.094, 2.104], "mean_distance_from_Ge_to_its_3_nearest_O_Å": [1.968, 1.985, 2.001, 2.019, 2.036]}, "charge_-2": {"change_in_formation_energy_meV": [1870, 972, 0, -1124, -2221], "mean_distance_from_Hf_to_its_6_nearest_O_Å": [2.073, 2.085, 2.096, 2.107, 2.119], "mean_distance_from_Ge_to_its_3_nearest_O_Å": [2.001, 2.016, 2.032, 2.047, 2.063]}, "(0/-1)_above_the_valence_band_eV": [7.218, 7.027, 6.794, 6.48, 6.174], "(-1/-2)_above_the_valence_band_eV": [7.191, 7.054, 6.873, 6.608, 6.348], "notes": ["At -2%, the two levels of the charge -1 are in reverse order, so it isn't stable at any Fermi level there."]}, "uniaxial_stress_along_[1 0 0]": {"strain_%": [-1.0, 0.0, 1.0], "stress_GPa": [-4.3, 0.0, 4.23], "volume_change_per_unit_strain": 0.53, "band_gap_eV": [8.242, 8.17, 8.053], "rise_of_the_valence_top_beyond_its_mean_slope_meV": [40, 0, 0], "charge_0": {"change_in_formation_energy_meV": [194, 0, -192], "mean_distance_from_Hf_to_its_6_nearest_O_Å": [2.074, 2.077, 2.081], "mean_distance_from_Ge_to_its_3_nearest_O_Å": [1.856, 1.86, 1.864]}, "charge_-1": {"change_in_formation_energy_meV": [262, 0, -307], "mean_distance_from_Hf_to_its_6_nearest_O_Å": [2.081, 2.085, 2.088], "mean_distance_from_Ge_to_its_3_nearest_O_Å": [1.996, 2.001, 2.008]}, "charge_-2": {"change_in_formation_energy_meV": [316, 0, -400], "mean_distance_from_Hf_to_its_6_nearest_O_Å": [2.092, 2.096, 2.1], "mean_distance_from_Ge_to_its_3_nearest_O_Å": [2.027, 2.032, 2.037]}, "(0/-1)_above_the_valence_band_eV": [6.862, 6.794, 6.68], "(-1/-2)_above_the_valence_band_eV": [6.928, 6.873, 6.78]}}, "run_times": ["HSE06 relaxation and search for lower states of the perfect supercell, in the DFT code (190 atoms): 35 s on one H200.", "HSE06 relaxation and search for lower states, in the DFT code, 3 runs (190 atoms): 28 to 36 s each on one H100.", "HSE06 relaxations and searches for lower states under strain of the perfect supercell, in the DFT code (190 atoms): 43 s on one H100.", "HSE06 relaxations and searches for lower states under strain of the perfect supercell, in the DFT code, 2 runs (190 atoms): 41 to 74 s each on one H200.", "HSE06 relaxations and searches for lower states under strain, in the DFT code, 3 runs (190 atoms): 154 to 286 s each on one H100.", "DD-r²SCAN relaxation and search for lower states of the perfect supercell, in the DFT code (190 atoms): 36 s on one H200.", "DD-r²SCAN relaxation and search for lower states, in the DFT code, 3 runs (190 atoms): 39 to 47 s each on one H100.", "r²SCAN relaxation and search for lower states of the perfect supercell, in the DFT code (190 atoms): 118 s on 8 vCPUs (AMD EPYC).", "r²SCAN relaxation and search for lower states, in the DFT code, 3 runs (190 atoms): 178 to 272 s each on 8 vCPUs (AMD EPYC 9755)."]}